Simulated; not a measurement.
{"material": "Pnma SrSnO₃(010) on Fd-3m C(100)", "family": "junctions of semiconductors and insulators", "design": {"substrate": "C", "film": "SrSnO3", "fit": 1}, "method": "One abrupt interface between two stoichiometric slabs in vacuum, at 0 K, with the film strained to the substrate. Indices are on the axes of each space group's standard setting. Each crystal was relaxed beforehand in r²SCAN+rVV10 in VASP. The learned potential PET-MAD ranked its faces and endings, and with D3 chose the arrangement, and but for magnetic metals and some other magnets set the film's thinning and inner displacements and each slab's far face, which DFT holds as they are. r²SCAN+rVV10 in our DFT code (PAW, 480 eV, dipole correction) relaxed up to 6 Å on each side of the interface, and the same atoms of each slab alone, for up to three pairs of endings. The values are those of the pair with the highest work of separation less the cost of its two cuts, which is the potential's. A bare slab of diamond, Si, Ge or SiC is then run again, as a single point, from parallel and opposed spins on its atoms that lack a fourth neighbour. If that lowers it by over 0.02 J/m², the joined cell is run from the same start. The bare slab is also started with 2 µB on any atom that has only two neighbours, and relaxed from that. A cell that spin lowers by over 0.005 J/m², and leaves with a force of over 0.3 eV/Å, is relaxed again with it, and each cell's lowest state counts. That is done for the first pair of endings, and for any other that trails it by less than the first's bare slabs gain plus 0.15 J/m², and their ranking then counts each joined cell's gain too. Band edges are those of the unstrained bulk crystals in HSE06, plus any spin–orbit shift, lined up by the atoms' potentials in each slab's middle, and followed to the interface along any field there. The spin–orbit shifts of SrSnO₃ are from r²SCAN in VASP.", "check_against_measurements": {"summary": "The valence offsets were compared with published measurements on 103 pairs, whatever face was measured, and the conduction offsets on 40, many of them derived from measured gaps. They were 0.91 and 0.93 eV off (root mean square). Half of the valence offsets were within 0.38 eV, but 19 missed by over 1 eV, and the worst by 3.9 eV. Sorted afterwards, those with a face that is said to be made neutral by a partly filled plane, or with a warning of a field, did no better than predicting no change, and those with a gap of over 6 eV were about 1.2 eV off. The work and the dipole are unchecked. About a fifth of the library was added after this comparison: most of its magnets, ordered alloys and semimetals, every crystal of over 24 atoms, and those with Pr, Nd or a noble gas.", "properties": {"valence offset": {"bar": "missed, with a mean error in a change of 0.92 eV, against a bar of 0.35 and 1.76 for predicting no change", "least_change_taken_as_resolved": "0.95 eV"}, "conduction offset": {"bar": "missed, with a mean error in a change of 0.70 eV, against a bar of 0.35 and 1.42 for predicting no change", "least_change_taken_as_resolved": "0.95 eV"}}}, "known_limit": "Our DFT code often warns that a k-mesh, which is shifted off Γ, lacks the crystal's symmetry. For 107 bulk crystals with that warning, the HSE06 gaps were within 0.1 eV of VASP's. Its effect on the slabs is untested.", "warnings": ["Nothing tests how far the two crystals would react in time, or whether this interface could be grown. Other faces, endings or oxygen contents can give very different values."], "caution": "Some of these results are doubtful; see the notes after them.", "substrate": {"formula": "C", "space_group": "Fd-3m", "lattice_lengths_A": [3.559, 3.559, 3.559], "face": "(100)", "cells_in_the_ending": 1, "outer_planes_before_relaxing": "C, C at 0.9 Å, C at 1.8 Å, C at 2.7 Å", "hse06_gap_eV": 5.3, "r2scan_rvv10_gap_without_spin_orbit_coupling_eV": 4.34, "spin_orbit_coupling_included": false, "bare_ionisation_energy_eV": null, "bare_electron_affinity_eV": null}, "film": {"formula": "SrSnO3", "space_group": "Pnma", "lattice_lengths_A": [5.719, 8.081, 5.718], "face": "(010)", "cells_in_the_ending": 1, "outer_planes_before_relaxing": "Sn₂O₂, O₂ at 0.6 Å, Sr₂O₂ at 2.3 Å", "on_the_relaxed_bare_face": "each element's outermost atom lies at a depth of 0.0 Å for O, 0.3 Å for Sn and 2.2 Å for Sr", "note": "The lattice lengths are the unstrained crystal's, and the bare levels the strained film's.", "hse06_gap_eV": 3.57, "r2scan_rvv10_gap_without_spin_orbit_coupling_eV": 2.65, "spin_orbit_coupling_included": true, "bare_ionisation_energy_eV": 7.09, "bare_electron_affinity_eV": 3.52}, "fit": "1 cell of SrSnO₃(010) on 5 of C(100), with [001] along [01-3], in 31.7 Å² and 140 atoms; the film is strained by −1.6% and −1.6% in the plane and +1.4% along its normal", "values": {"valence_offset_eV": -1.46, "conduction_offset_eV": -3.19, "work_of_separation_J_per_m2": null, "shortest_distance_across_A": 1.23, "interface_dipole_eV": null, "alignment": "staggered (type II), with the lower conduction edge in SrSnO₃ and the higher valence edge in C"}, "standard_errors": {}, "definitions": {"valence_offset_eV": "The film's valence edge less the substrate's.", "conduction_offset_eV": "The film's conduction edge less the substrate's.", "work_of_separation_J_per_m2": "The energy to part the interface into two relaxed slabs, with the film still strained.", "shortest_distance_across_A": "The shortest distance between an atom of the substrate and one of the film.", "interface_dipole_eV": "How far joining raises the film's levels against the substrate's, from where a common vacuum level puts them."}, "search": ["C ends, before relaxing and in one cell of its face, in C, C at 0.9 Å, C at 1.8 Å, C at 2.7 Å", "SrSnO₃ ends, before relaxing and in one cell of its face, in Sn₂O₂, O₂ at 0.6 Å, Sr₂O₂ at 2.3 Å", "the far face of C, away from the interface, is capped with hydrogen, which the count of atoms includes"], "other_endings": [], "bonding": "shortest distance across 1.23 Å (O–C, the film's atom first); contacts within 1.17 times their covalent radii and 0.7 Å of both atoms' shortest: O–C 6.3 per nm² at 1.23–1.40 Å, Sn–C 9.5 per nm² at 2.15–2.49 Å", "structure": {"cell_A": [[2.516, 5.033, 0.0], [-5.033, 2.516, 0.0], [0.0, 0.0, 48.0]], "symbols": "C C C C C C C C C C C C C C C C H H C C C C C C C C C C C C C C C C H H C C C C C C C C C C C C C C C C H H C C C C C C C C C C C C C C C C H H C C C C C C C C C C C C C C C C H H Sr Sr O O O O Sn Sn O O Sr Sr O O O O Sn Sn O O Sr Sr O O O O Sn Sn O O Sr Sr O O O O Sn Sn O O Sr Sr O O O O Sn Sn O O", "substrate_atoms": 90, "positions_from_the_learned_potential_A": [[-2.37, 3.78, 7.72], [-2.52, 2.52, 8.56], [-1.26, 2.52, 9.46], [-1.26, 3.77, 10.34], [-2.52, 3.77, 11.23], [-2.52, 2.52, 12.11], [-1.26, 2.52, 13.0], [-1.26, 3.77, 13.89], [-2.52, 3.77, 14.78], [-2.52, 2.52, 15.67], [-1.26, 2.52, 16.56], [-1.26, 3.76, 17.46], [-2.53, 3.76, 18.32], [-2.53, 2.45, 19.19], [-1.3, 2.52, 20.13], [-1.63, 3.77, 20.91], [-2.76, 3.78, 6.7], [-1.36, 3.77, 7.47], [-2.37, 6.29, 7.72], [-2.52, 5.03, 8.56], [-1.26, 5.03, 9.46], [-1.26, 6.29, 10.34], [-2.52, 6.29, 11.23], [-2.52, 5.03, 12.11], [-1.26, 5.03, 13.0], [-1.26, 6.29, 13.89], [-2.52, 6.29, 14.78], [-2.52, 5.03, 15.67], [-1.26, 5.03, 16.56], [-1.26, 6.29, 17.44], [-2.52, 6.31, 18.31], [-2.53, 5.04, 19.16], [-1.37, 5.03, 20.12], [-1.74, 6.29, 21.01], [-2.76, 6.29, 6.7], [-1.36, 6.29, 7.47], [0.15, 1.26, 7.72], [2.51, 5.03, 8.56], [-3.78, 2.52, 9.46], [-3.77, 3.77, 10.34], [-0.0, 1.26, 11.23], [0.0, 0.0, 12.11], [-3.77, 2.52, 13.0], [-3.77, 3.77, 13.89], [-0.0, 1.26, 14.78], [0.0, 0.0, 15.67], [-3.77, 2.52, 16.56], [-3.77, 3.78, 17.44], [0.01, 1.28, 18.34], [0.02, 0.06, 19.2], [-3.77, 2.51, 20.13], [-3.3, 3.74, 20.95], [-0.25, 1.26, 6.7], [-3.88, 3.77, 7.47], [0.15, 3.78, 7.72], [-0.01, 2.52, 8.56], [1.26, 2.52, 9.46], [1.26, 3.77, 10.34], [-0.0, 3.77, 11.23], [-0.0, 2.52, 12.11], [1.26, 2.52, 13.0], [1.26, 3.77, 13.89], [-0.0, 3.77, 14.78], [-0.0, 2.52, 15.67], [1.26, 2.52, 16.56], [1.25, 3.78, 17.45], [-0.0, 3.77, 18.38], [0.02, 2.52, 19.28], [-3.7, 5.05, 20.16], [1.61, 3.81, 20.96], [-0.25, 3.78, 6.7], [1.15, 3.77, 7.47], [-2.37, 1.26, 7.72], [-0.01, 5.03, 8.56], [1.26, 5.03, 9.46], [-1.26, 1.26, 10.34], [-0.0, 6.29, 11.23], [-0.0, 5.03, 12.11], [1.26, 5.03, 13.0], [-1.26, 1.26, 13.89], [-0.0, 6.29, 14.78], [-0.0, 5.03, 15.67], [1.26, 5.03, 16.56], [-1.26, 1.26, 17.45], [-0.0, 6.26, 18.33], [-0.02, 5.03, 19.27], [1.3, 5.03, 20.12], [-1.22, 1.25, 20.93], [-0.25, 6.29, 6.7], [-1.36, 1.26, 7.47], [-2.3, 5.58, 41.15], [-1.11, 1.69, 41.15], [0.08, 4.59, 41.29], [-3.91, 2.9, 41.3], [1.06, 2.58, 39.44], [-1.72, 3.32, 39.44], [0.04, 4.33, 39.26], [-3.73, 3.09, 39.26], [-0.97, 6.1, 39.01], [1.8, 5.34, 39.01], [-2.61, 5.69, 37.18], [-1.38, 1.87, 37.18], [-0.05, 4.02, 37.2], [-3.54, 3.35, 37.2], [1.83, 5.26, 35.42], [-0.88, 6.13, 35.43], [-3.74, 3.08, 35.15], [0.03, 4.34, 35.15], [-1.76, 3.42, 34.88], [0.95, 2.55, 34.88], [-2.36, 5.5, 33.1], [-1.08, 1.79, 33.1], [0.13, 4.68, 33.1], [-3.94, 2.79, 33.1], [0.95, 2.55, 31.33], [-1.76, 3.42, 31.32], [0.03, 4.34, 31.05], [-3.74, 3.08, 31.06], [-0.88, 6.13, 30.78], [1.83, 5.26, 30.78], [-2.6, 5.69, 29.01], [-1.37, 1.86, 29.01], [-0.06, 4.0, 29.01], [-3.54, 3.37, 29.01], [1.83, 5.22, 27.24], [-0.84, 6.14, 27.22], [-3.75, 3.08, 26.98], [0.04, 4.34, 26.94], [-1.78, 3.48, 26.74], [0.9, 2.54, 26.72], [-2.36, 5.51, 25.05], [-1.11, 1.76, 25.12], [0.18, 4.81, 24.75], [-4.06, 2.69, 24.91], [0.73, 2.48, 23.65], [-1.82, 3.54, 23.72], [-0.11, 4.03, 22.75], [-3.61, 3.25, 23.02], [-1.25, 6.25, 22.32], [-1.1, 1.23, 22.15]], "relaxed_positions_A": [[-2.37, 3.78, 7.72], [-2.52, 2.52, 8.56], [-1.26, 2.52, 9.46], [-1.26, 3.77, 10.34], [-2.52, 3.77, 11.23], [-2.52, 2.52, 12.11], [-1.26, 2.52, 13.0], [-1.26, 3.77, 13.89], [-2.52, 3.77, 14.78], [-2.52, 2.52, 15.67], [-1.26, 2.52, 16.56], [-1.26, 3.77, 17.46], [-2.52, 3.76, 18.33], [-2.52, 2.45, 19.21], [-1.3, 2.52, 20.13], [-1.61, 3.77, 20.93], [-2.76, 3.78, 6.7], [-1.36, 3.77, 7.47], [-2.37, 6.29, 7.72], [-2.52, 5.03, 8.56], [-1.26, 5.03, 9.46], [-1.26, 6.29, 10.34], [-2.52, 6.29, 11.23], [-2.52, 5.03, 12.11], [-1.26, 5.03, 13.0], [-1.26, 6.29, 13.89], [-2.52, 6.29, 14.78], [-2.52, 5.03, 15.67], [-1.26, 5.03, 16.56], [-1.26, 6.29, 17.44], [-2.52, 6.31, 18.32], [-2.52, 5.04, 19.17], [-1.36, 5.03, 20.13], [-1.73, 6.29, 21.02], [-2.76, 6.29, 6.7], [-1.36, 6.29, 7.47], [0.15, 1.26, 7.72], [2.51, 5.03, 8.56], [-3.78, 2.52, 9.46], [-3.77, 3.77, 10.34], [-0.0, 1.26, 11.23], [0.0, 0.0, 12.11], [-3.77, 2.52, 13.0], [-3.77, 3.77, 13.89], [0.0, 1.26, 14.78], [0.0, 0.0, 15.67], [-3.77, 2.52, 16.56], [-3.77, 3.78, 17.44], [0.01, 1.28, 18.34], [0.02, 0.05, 19.21], [-3.76, 2.51, 20.14], [-3.31, 3.74, 20.96], [-0.25, 1.26, 6.7], [-3.88, 3.77, 7.47], [0.15, 3.78, 7.72], [-0.01, 2.52, 8.56], [1.26, 2.52, 9.46], [1.26, 3.77, 10.34], [-0.0, 3.77, 11.23], [0.0, 2.52, 12.11], [1.26, 2.52, 13.0], [1.26, 3.77, 13.89], [0.0, 3.77, 14.78], [0.0, 2.52, 15.67], [1.26, 2.52, 16.56], [1.25, 3.79, 17.46], [-0.0, 3.78, 18.38], [0.02, 2.52, 19.29], [-3.7, 5.04, 20.17], [1.62, 3.81, 20.98], [-0.25, 3.78, 6.7], [1.15, 3.77, 7.47], [-2.37, 1.26, 7.72], [-0.01, 5.03, 8.56], [1.26, 5.03, 9.46], [-1.26, 1.26, 10.34], [-0.0, 6.29, 11.23], [0.0, 5.03, 12.11], [1.26, 5.03, 13.0], [-1.26, 1.26, 13.89], [0.0, 6.29, 14.78], [0.0, 5.03, 15.67], [1.26, 5.03, 16.56], [-1.26, 1.26, 17.45], [-0.0, 6.27, 18.34], [-0.02, 5.03, 19.28], [1.31, 5.03, 20.13], [-1.22, 1.26, 20.94], [-0.25, 6.29, 6.7], [-1.36, 1.26, 7.47], [-2.31, 5.59, 41.18], [-1.11, 1.69, 41.18], [0.08, 4.6, 41.32], [-3.91, 2.9, 41.32], [1.05, 2.59, 39.47], [-1.72, 3.33, 39.47], [0.03, 4.34, 39.28], [-3.73, 3.09, 39.28], [-0.97, 6.11, 39.04], [1.8, 5.35, 39.04], [-2.62, 5.7, 37.21], [-1.38, 1.88, 37.21], [-0.06, 4.03, 37.23], [-3.54, 3.36, 37.23], [1.82, 5.27, 35.45], [-0.89, 6.14, 35.46], [-3.74, 3.09, 35.18], [0.03, 4.35, 35.18], [-1.76, 3.43, 34.91], [0.95, 2.56, 34.9], [-2.36, 5.51, 33.13], [-1.08, 1.79, 33.13], [0.13, 4.69, 33.13], [-3.95, 2.8, 33.13], [0.95, 2.56, 31.36], [-1.76, 3.43, 31.35], [0.03, 4.35, 31.08], [-3.74, 3.09, 31.08], [-0.89, 6.14, 30.81], [1.82, 5.27, 30.81], [-2.61, 5.7, 29.03], [-1.37, 1.87, 29.03], [-0.07, 4.01, 29.03], [-3.54, 3.38, 29.03], [1.83, 5.22, 27.3], [-0.84, 6.15, 27.27], [-3.75, 3.08, 27.01], [0.04, 4.35, 26.95], [-1.78, 3.48, 26.79], [0.9, 2.54, 26.77], [-2.38, 5.52, 25.07], [-1.1, 1.76, 25.14], [0.19, 4.79, 24.84], [-4.06, 2.69, 24.95], [0.72, 2.47, 23.67], [-1.82, 3.56, 23.77], [-0.14, 4.01, 22.73], [-3.6, 3.25, 23.03], [-1.26, 6.25, 22.34], [-1.13, 1.26, 22.17]], "largest_force_eV_per_A": 0.197}, "spins_of_the_dangling_bonds": ["from a start with 2 µB on any atom with only two neighbours, and in our DFT code's spheres, the 5 atoms with dangling bonds on C's joining face keep 0.16 to 0.64 µB, of both signs, when it's bare, and next to none in the joined cell, which started with parallel spins", "spin on the dangling bonds of its joining face lowers C's bare slab by 0.16 J/m², once it's relaxed again", "starting the dangling bonds with spin lowers the joined cell by next to nothing"], "notes_on_the_results": {"warnings": ["Alone, the slab of C has states deep in its gap, as a face that isn't fully reconstructed does. Its bare levels, the dipole and the work may therefore be far from a real surface's, and so may the line-up where the crystals hardly bond.", "The crystals have begun to react or mix, and the values include that. These atoms have lost at least half of their shortest bonds to their own crystal, and are bonded to the other: 1 O of SrSnO₃ (from Sn to C).", "The dangling bonds' spins were started only in the collinear ways that the method names, on structures that were found without them. r²SCAN often favours magnetism too much, and the real face may have none.", "The bare face of C has an atom with only two neighbours. Such an atom's two spins can lie parallel or paired at nearly the same energy, with quite different levels."], "why_null": "Values of bare_ionisation_energy_eV, bare_electron_affinity_eV, work_of_separation_J_per_m2 and interface_dipole_eV that aren't known to be sound are left out."}, "run_times": ["structure search with the learned potential PET-MAD and D3 (140 atoms): 599 s on 16 vCPUs (AMD EPYC).", "r²SCAN+rVV10 potentials and edges of a bulk crystal in our DFT code, 2 runs (2 to 20 atoms): 7 to 15 s each on 16 vCPUs (AMD EPYC).", "HSE06 band edges of a bulk crystal in our DFT code (2 atoms): 4 s on 16 vCPUs (AMD EPYC).", "HSE06 band edges of a bulk crystal in our DFT code (20 atoms): 12 s on 60 vCPUs (AMD EPYC).", "r²SCAN+rVV10 relaxation of a slab in our DFT code, 3 runs (50 to 140 atoms): 59 to 1,021 s each on 16 vCPUs (AMD EPYC, Intel Xeon).", "r²SCAN+rVV10 single point of a slab in our DFT code, 3 runs (50 to 140 atoms): 17 to 61 s each on 16 vCPUs (AMD EPYC).", "r²SCAN+rVV10 single point of a slab, from further starts of its spins, in our DFT code, 6 runs (90 to 140 atoms): 50 to 402 s each on 16 vCPUs (AMD EPYC, Intel Xeon).", "r²SCAN+rVV10 relaxation of a slab, from further starts of its spins, in our DFT code, 5 runs (90 atoms): 214 to 1,717 s each on 16 vCPUs (AMD EPYC, Intel Xeon).", "HSE06 band edges of C, at listed points and over the zone, in our DFT code (2 atoms): 6 s on 16 vCPUs (AMD EPYC).", "HSE06 band edges of SrSnO₃, at listed points and over the zone, in our DFT code (20 atoms): 17 s on 16 vCPUs (AMD EPYC)."]}